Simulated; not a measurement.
{"material": "R-3m PdCoO₂(01-15) on R3m InSe(0001)", "family": "metals on semiconductors and insulators", "design": {"substrate": "InSe R3m", "film": "PdCoO2", "fit": 1}, "method": "One abrupt interface between two stoichiometric slabs in vacuum, at 0 K, with the film strained to the substrate. Indices are on the axes of each space group's standard setting. Each crystal was relaxed beforehand in r²SCAN+rVV10 in VASP. The learned potential PET-MAD ranked its faces and endings, and with D3 chose the arrangement, and but for magnetic metals and some other magnets set the film's thinning and inner displacements and each slab's far face, which DFT holds as they are. r²SCAN+rVV10 in our DFT code (PAW, 480 eV, dipole correction) relaxed up to 6 Å on each side of the interface, and the same atoms of each slab alone, for up to three pairs of endings. The values are those of the pair with the highest work of separation less the cost of its two cuts, which is the potential's less what the bare slabs gain in DFT. Band edges are those of the unstrained bulk crystals in HSE06, plus any spin–orbit shift from r²SCAN in VASP, lined up by the atoms' potentials in each slab's middle, and followed to the interface along any field there.", "check_against_measurements": {"summary": "The barriers were compared with published measurements on 249 pairs, whatever face was measured and with a pair's two barriers related by its measured gap, and were 0.45 eV off for electrons and 0.53 for holes (root mean square), with the largest misses on wide gaps. Their differences between two substrates under one metal beat predicting none, though for electrons only narrowly without the gaps of over 5 eV, but those between two metals on one substrate didn't: they were 0.44 eV off against 0.38, though 70% of those measured at 0.2 eV or more had the right sign. The works were compared with those of 62 pairs, mostly from liquid drops on ceramics or glass and then raised by 28% (the median by which the solid metals' calculated surface energies exceed their liquids' measured surface tensions), and were 0.76 J/m² too high on average, most of all on nitrides, SiC and diamond, and their differences were worse than predicting none (1.04 against 0.54 J/m²). The dipole is unchecked. Where two metals' barriers were calculated to differ by 0.65 eV or more, the measured difference was typically a third of that, so a ranking of metals is the calculation's, and may not hold in real contacts. The 25 electron barriers that were calculated at 0.6 eV or less, with 1.5 eV or more for holes, were 0.5 eV too low on average. About a fifth of the library was added after this comparison: most of its magnets, ordered alloys and semimetals, every crystal of over 24 atoms, and those with Pr, Nd or a noble gas. Eleven electron barriers with those metals, seven of them Cr's, were then 0.77 eV off, or 0.43 without Cr on BN, which was 2.2 eV too low. Three more were stopped unfinished.", "properties": {"electron barrier": {"bar": "missed, with an error in a change of substrate of 0.63 eV, against a bar of 0.40 and 1.31 for predicting no change", "least_change_taken_as_resolved": "0.65 eV"}, "hole barrier": {"bar": "missed, with an error in a change of substrate of 0.80 eV, against a bar of 0.40 and 1.71 for predicting no change", "least_change_taken_as_resolved": "0.8 eV"}}, "failed": {"a barrier's change between two metals on one substrate": "an error of 0.44 eV, against a bar of 0.40 and 0.38 for predicting no change", "work of separation": "an error in a change of 1.04 J/m², against a bar of 0.45 and 0.54 for predicting no change"}}, "known_limit": "Against measurements of liquid metals on crystals with a gap, this method's works of separation did worse than predicting no change. They are those of ideal, clean faces, and can be many times the measured ones, above all on diamond, SiC and nitrides. Our DFT code often warns that a k-mesh, which is shifted off Γ, lacks the crystal's symmetry. For 107 bulk crystals with that warning, the HSE06 gaps were within 0.1 eV of VASP's. Its effect on the slabs is untested.", "warnings": ["Nothing tests how far the two crystals would react in time, or whether this interface could be grown. Other faces, endings or oxygen contents can give very different values."], "caution": "Some of these results are doubtful; see the notes after them.", "substrate": {"formula": "InSe", "space_group": "R3m", "lattice_lengths_A": [4.022, 4.022, 25.297], "face": "(0001)", "cells_in_the_ending": 1, "outer_planes_before_relaxing": "Se, In at 1.3 Å", "on_the_relaxed_bare_face": "each element's outermost atom lies at a depth of 0.0 Å for Se and 1.3 Å for In", "hse06_gap_eV": 1.12, "r2scan_rvv10_gap_without_spin_orbit_coupling_eV": 0.8, "spin_orbit_coupling_included": true, "bare_ionisation_energy_eV": 5.68, "bare_electron_affinity_eV": 4.55}, "film": {"formula": "PdCoO2", "space_group": "R-3m", "lattice_lengths_A": [2.817, 2.817, 17.74], "face": "(01-15)", "cells_in_the_ending": 1, "outer_planes_before_relaxing": "Pd, CoO₂ at 1.0 Å, Pd at 2.0 Å, CoO₂ at 3.0 Å", "on_the_relaxed_bare_face": "each element's outermost atom lies at a depth of 0.0 Å for Pd, 0.7 Å for O and 0.9 Å for Co", "note": "The lattice lengths are the unstrained crystal's, and the bare levels the strained film's.", "bare_work_function_eV": 4.14}, "fit": "3 cells of PdCoO₂(01-15) on 4 of InSe(0001), with [3-411] along [1-210], in 56.0 Å² and 120 atoms; the film is strained by −2.9% and −4.8% in the plane and +4.0% along its normal", "values": {"electron_barrier_eV": -0.07, "hole_barrier_eV": 1.19, "work_of_separation_J_per_m2": 1.06, "shortest_distance_across_A": 2.38, "interface_dipole_eV": -0.35}, "standard_errors": {"electron_barrier_eV": 0.2, "hole_barrier_eV": 0.2, "interface_dipole_eV": 0.2}, "definitions": {"electron_barrier_eV": "The substrate's conduction edge less the Fermi level.", "hole_barrier_eV": "The Fermi level less the substrate's valence edge.", "work_of_separation_J_per_m2": "The energy to part the interface into two relaxed slabs, with the film still strained.", "shortest_distance_across_A": "The shortest distance between an atom of the substrate and one of the film.", "interface_dipole_eV": "How far joining raises the film's levels against the substrate's, from where a common vacuum level puts them.", "standard_errors": "Rough allowances for tied endings, a field in a slab, charge in r²SCAN's bands or a semimetal's gap on the k-mesh. They aren't statistical, and leave out the method's own error."}, "search": ["the learned potential PET-MAD, with D3's dispersion, relaxed 32 placings of 2 pairs of endings, and has a work of separation of 1.05 J/m² for this one", "InSe ends, before relaxing and in one cell of its face, in Se, In at 1.3 Å", "PdCoO₂ ends, before relaxing and in one cell of its face, in Pd, CoO₂ at 1.0 Å, Pd at 2.0 Å, CoO₂ at 3.0 Å"], "other_endings": ["in the same DFT with PdCoO₂ ending in CoO₂, Pd at 1.1 Å, CoO₂ at 2.1 Å, which ranks 0.49 J/m² behind: electron barrier 0.29 eV, hole barrier 0.84 eV, dipole +0.84 eV and work of separation 0.57 J/m², with a bare work function of 5.68 eV for PdCoO₂ and Co–Se nearest across (its joined cell's furthest atom, of In, moved 0.25 Å)"], "bonding": "shortest distance across 2.38 Å (Pd–Se, the film's atom first); contacts within 1.17 times their covalent radii and 0.7 Å of both atoms' shortest: Pd–Se 8.9 per nm² at 2.38–2.97 Å, Pd–In 3.6 per nm² at 3.15 Å", "structure": {"cell_A": [[8.044, 0.0, 0.0], [-4.022, 6.966, 0.0], [0.0, 0.0, 50.4]], "symbols": "Se In In Se Se In In Se Se In In Se Se In In Se Se In In Se Se In In Se Se In In Se Se In In Se Se In In Se Se In In Se Se In In Se Se In In Se O Co O Pd O Co O Pd O Co O Pd O Co O Pd O Co O Pd O Co O Pd O Co O Pd O Co O Pd O Co O Pd O Co O Pd O Co O Pd O Co O Pd O Co O Pd O Co O Pd O Co O Pd O Co O Pd O Co O Pd O Co O Pd", "substrate_atoms": 48, "positions_from_the_learned_potential_A": [[2.02, 3.49, 7.35], [0.0, 2.33, 8.63], [-0.0, 2.32, 11.42], [4.02, 0.0, 12.69], [-0.0, 2.32, 15.8], [2.01, 1.16, 17.07], [2.01, 1.16, 19.85], [0.0, 2.32, 21.12], [2.01, 1.16, 24.23], [8.04, 0.0, 25.48], [-1.95, 3.41, 28.27], [2.06, 1.08, 29.59], [4.03, 0.01, 7.35], [-2.01, 5.81, 8.63], [-2.01, 5.81, 11.42], [2.01, 3.48, 12.69], [-2.01, 5.81, 15.8], [0.0, 4.64, 17.07], [0.0, 4.64, 19.85], [-2.01, 5.81, 21.12], [-0.0, 4.64, 24.23], [6.03, 3.48, 25.49], [-3.95, 6.92, 28.26], [0.11, 4.57, 29.46], [-2.01, 3.49, 7.35], [4.03, 2.33, 8.63], [4.02, 2.32, 11.42], [8.04, 0.0, 12.69], [4.02, 2.32, 15.8], [6.03, 1.16, 17.07], [6.03, 1.16, 19.85], [4.02, 2.32, 21.12], [6.03, 1.16, 24.23], [4.02, 0.01, 25.49], [2.18, 3.38, 28.28], [6.12, 1.11, 29.65], [0.0, 0.01, 7.35], [2.02, 5.81, 8.63], [2.01, 5.81, 11.42], [6.03, 3.48, 12.69], [2.01, 5.81, 15.8], [4.02, 4.64, 17.07], [4.02, 4.64, 19.85], [2.01, 5.81, 21.12], [4.02, 4.64, 24.23], [2.01, 3.48, 25.48], [0.09, 6.95, 28.27], [4.11, 4.63, 29.59], [2.66, 1.55, 43.05], [0.95, 0.99, 42.78], [1.86, 5.12, 42.68], [3.96, 0.8, 41.79], [0.84, 1.06, 40.95], [1.76, 5.17, 40.8], [1.33, 6.97, 40.6], [2.19, 0.28, 39.73], [1.71, 5.2, 38.88], [5.31, 0.02, 38.7], [-0.49, 6.47, 38.5], [1.71, 2.1, 37.66], [5.25, 0.05, 36.8], [-0.54, 6.49, 36.61], [3.05, 1.32, 36.42], [2.57, 6.25, 35.57], [-0.59, 6.52, 34.71], [3.0, 1.35, 34.52], [1.23, 0.83, 34.33], [0.79, 5.73, 33.49], [2.93, 1.38, 32.65], [1.14, 0.89, 32.47], [0.76, 2.65, 32.23], [4.35, 0.61, 31.39], [4.0, 3.88, 43.05], [2.29, 3.31, 42.78], [7.22, 0.47, 42.68], [5.3, 3.12, 41.79], [2.18, 3.38, 40.95], [7.12, 0.52, 40.8], [6.69, 2.32, 40.6], [3.53, 2.6, 39.73], [7.07, 0.55, 38.88], [6.65, 2.34, 38.7], [4.87, 1.82, 38.5], [3.05, 4.42, 37.66], [6.6, 2.37, 36.8], [4.82, 1.85, 36.61], [4.39, 3.64, 36.42], [-0.11, 1.6, 35.57], [4.78, 1.87, 34.71], [4.35, 3.67, 34.52], [2.58, 3.14, 34.35], [6.16, 1.08, 33.48], [4.28, 3.72, 32.65], [2.46, 3.21, 32.5], [2.1, 4.97, 32.23], [5.66, 2.88, 31.39], [-2.7, 6.2, 43.05], [3.64, 5.64, 42.78], [0.52, 2.79, 42.68], [-1.4, 5.45, 41.79], [3.52, 5.7, 40.95], [0.42, 2.85, 40.8], [-0.01, 4.64, 40.6], [4.87, 4.92, 39.73], [0.37, 2.87, 38.88], [-0.06, 4.67, 38.7], [-1.83, 4.14, 38.5], [-3.65, 6.74, 37.66], [-0.11, 4.7, 36.8], [-1.88, 4.17, 36.61], [-2.31, 5.97, 36.42], [1.23, 3.92, 35.58], [-1.93, 4.2, 34.71], [-2.36, 6.0, 34.52], [3.91, 5.47, 34.33], [-0.55, 3.4, 33.49], [-2.43, 6.04, 32.64], [3.81, 5.52, 32.47], [7.48, 0.31, 32.23], [-1.05, 5.24, 31.43]], "relaxed_positions_A": [[2.02, 3.49, 7.35], [0.0, 2.33, 8.63], [0.0, 2.32, 11.42], [4.02, 0.0, 12.69], [0.0, 2.32, 15.8], [2.01, 1.16, 17.07], [2.01, 1.16, 19.85], [0.0, 2.32, 21.12], [2.01, 1.16, 24.23], [8.04, 0.0, 25.48], [-1.98, 3.41, 28.3], [2.04, 1.09, 29.6], [4.03, 0.01, 7.35], [-2.01, 5.81, 8.63], [-2.01, 5.81, 11.42], [2.01, 3.48, 12.69], [-2.01, 5.81, 15.8], [0.0, 4.64, 17.07], [0.0, 4.64, 19.85], [-2.01, 5.81, 21.12], [0.0, 4.64, 24.23], [6.02, 3.48, 25.5], [-3.98, 6.94, 28.26], [0.08, 4.59, 29.44], [-2.01, 3.49, 7.35], [4.03, 2.33, 8.63], [4.02, 2.32, 11.42], [8.04, 0.0, 12.69], [4.02, 2.32, 15.8], [6.03, 1.16, 17.07], [6.03, 1.16, 19.85], [4.02, 2.32, 21.12], [6.03, 1.16, 24.23], [4.02, 0.01, 25.5], [2.15, 3.4, 28.29], [6.11, 1.11, 29.68], [0.0, 0.01, 7.35], [2.02, 5.81, 8.63], [2.01, 5.81, 11.42], [6.03, 3.48, 12.69], [2.01, 5.81, 15.8], [4.02, 4.64, 17.07], [4.02, 4.64, 19.85], [2.01, 5.81, 21.12], [4.02, 4.64, 24.23], [2.01, 3.48, 25.5], [0.07, 6.97, 28.3], [4.1, 4.65, 29.6], [2.64, 1.57, 43.04], [0.93, 1.0, 42.77], [1.84, 5.13, 42.67], [3.94, 0.81, 41.77], [0.82, 1.07, 40.94], [1.74, 5.18, 40.79], [1.31, 6.98, 40.59], [2.17, 0.29, 39.71], [1.69, 5.21, 38.87], [5.28, 0.03, 38.69], [-0.51, 6.48, 38.49], [1.69, 2.11, 37.65], [5.24, 0.06, 36.79], [-0.55, 6.5, 36.6], [3.04, 1.33, 36.42], [2.56, 6.25, 35.56], [-0.59, 6.52, 34.71], [3.0, 1.35, 34.53], [1.23, 0.83, 34.34], [0.79, 5.73, 33.49], [2.94, 1.39, 32.65], [1.14, 0.89, 32.49], [0.77, 2.64, 32.27], [4.36, 0.58, 31.38], [3.98, 3.89, 43.04], [2.27, 3.33, 42.77], [7.2, 0.48, 42.67], [5.28, 3.14, 41.77], [2.16, 3.39, 40.94], [7.1, 0.54, 40.79], [6.67, 2.33, 40.59], [3.51, 2.61, 39.71], [7.05, 0.56, 38.87], [6.63, 2.36, 38.69], [4.85, 1.83, 38.49], [3.03, 4.43, 37.65], [6.58, 2.38, 36.79], [4.81, 1.86, 36.6], [4.38, 3.65, 36.42], [-0.12, 1.61, 35.56], [4.77, 1.88, 34.7], [4.34, 3.68, 34.53], [2.58, 3.14, 34.36], [6.15, 1.08, 33.48], [4.28, 3.71, 32.65], [2.47, 3.21, 32.51], [2.11, 4.96, 32.27], [5.69, 2.89, 31.38], [-2.72, 6.21, 43.04], [3.61, 5.65, 42.77], [0.5, 2.8, 42.67], [-1.42, 5.46, 41.77], [3.5, 5.71, 40.94], [0.4, 2.86, 40.79], [-0.03, 4.66, 40.59], [4.85, 4.93, 39.71], [0.35, 2.89, 38.87], [-0.08, 4.68, 38.69], [-1.85, 4.16, 38.49], [-3.67, 6.75, 37.65], [-0.12, 4.7, 36.79], [-1.89, 4.18, 36.6], [-2.32, 5.97, 36.42], [1.22, 3.93, 35.57], [-1.93, 4.2, 34.71], [-2.36, 6.0, 34.53], [3.91, 5.47, 34.34], [-0.55, 3.4, 33.49], [-2.43, 6.04, 32.65], [3.82, 5.52, 32.49], [7.49, 0.31, 32.25], [-1.04, 5.24, 31.44]], "largest_force_eV_per_A": 0.013}, "notes_on_the_results": {"warnings": ["The Fermi level has reached r²SCAN's own conduction band, whose carriers hold it back, so the barriers are less sure. The edges are read just behind the relaxed atoms.", "A negative barrier's size isn't reliable, since the edges were corrected after the charge had settled, and the k-mesh misses the band's extremum. It means that there is little or no barrier, and that the other is about the gap."]}, "run_times": ["structure search with the learned potential PET-MAD and D3 (120 atoms): 277 s on 16 vCPUs (AMD EPYC).", "r²SCAN+rVV10 potentials and edges of a bulk crystal in our DFT code (4 atoms): 8 s on 16 vCPUs (Intel Xeon).", "HSE06 band edges of a bulk crystal in our DFT code (4 atoms): 13 s on 16 vCPUs (AMD EPYC).", "r²SCAN+rVV10 relaxation of a slab in our DFT code, 5 runs (48 to 120 atoms): 27 to 328 s each on 16 vCPUs (AMD EPYC, Intel Xeon).", "r²SCAN+rVV10 single point of a slab in our DFT code, 2 runs (120 atoms): 336 to 552 s each on 60 vCPUs (Intel Xeon).", "r²SCAN+rVV10 single point of a slab in our DFT code, 3 runs (48 to 72 atoms): 130 to 152 s each on 16 vCPUs (AMD EPYC, Intel Xeon)."]}